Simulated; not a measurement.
{"reaction": "MoO2I2 + CH3OH → Mo(OHCH2O)(OH)I2", "what": "[3+2] addition in the gas: the H–CH2OH bond of CH3OH splits between two oxo ligands, which reduces the Mo.", "about": "One reaction of two uncharged molecules in the gas. The first is a precursor for atomic layer or chemical vapour deposition, a fragment of one or the product of its earlier exchanges, and the other a co-reactant, etchant, by-product or radical that it may meet. Such reactions run where doses overlap, and are only analogues of those on a surface. The reaction was listed by rule, so the same pair may react faster in another way, and its molecules may never have been made. Each is taken as a monomer, though some, such as BH3 and many of Al's, dimerise. Formulas show which atoms are joined, and no multiple bonds.", "method": {"program": "PySCF 2.15.1, in Gaussian basis sets with density fitting. Elements beyond Kr have scalar-relativistic core potentials, and lighter ones no relativity.", "search": "The learned potential OrbMol-v2 searched each molecule's shapes, conformers and spins. It sought the path from random guesses with the bonds half made, and by drawing the free molecules together, and followed each saddle down on both sides. Isomers of one complex are taken to interconvert freely.", "structures": "The lowest few forms of each molecule and the lowest path's saddles were relaxed in ωB97X-D3(BJ), in def2-TZVP with def2-SVP on C and H. So were that path's intermediates, and the reactants' complex and the deepest one where the potential binds them by over 34 kJ/mol, in one whole spin. That functional also gave the harmonic vibrations (by finite differences), the dipoles, the Mayer bond orders and the Hirshfeld charges, whose free atoms are spherical, spin-restricted Hartree–Fock ones.", "energies": "Single points on those structures in def2-TZVPD, with no counterpoise correction. ωB97M-V is the main method, and each molecule has the spin that is lowest in it. Open shells are unrestricted, and so is a singlet saddle, pair's complex or molecule with a partly filled d shell, where ωB97X-D3(BJ) finds that lower. Those states were tested for stability only in that functional, from which the others start. The d⁰ molecules of Cr, Ru and Os were tested too, unless a doubt says otherwise, but are taken as open shells only where all four functionals prefer that by 8 kJ/mol or more, since exact exchange favours it. Other singlet molecules are restricted and untested. r²SCAN has no exact exchange, and usually puts barriers too low. Spin–orbit coupling is left out, but for the levels of free O, OH and halogen atoms, which are from separate first-order PBE0 runs in our DFT code.", "CCSD(T)": "On restricted Hartree–Fock orbitals with a frozen core, in def2-TZVPP, plus MP2's change on going to def2-QZVPP. It isn't extrapolated to a complete basis. Transition metals' outer s and p shells, and the d shells of Ga to Br and In to I, are correlated in these valence bases with no counterpoise correction, which overbinds their saddles and complexes (by up to 26 kJ/mol, or 39%, in a few tests in MP2).", "thermal_terms": "Ideal gases at 1 bar, of rigid rotors with unscaled harmonic vibrations, each in one conformer. The entropy of modes under about 100 cm⁻¹ is damped by Grimme's formula. All the methods share these terms."}, "known_errors": ["Against measurements on small molecules, ωB97M-V missed three of our five marks. Its reaction enthalpies are off by 7 kJ/mol on average (8%) in 27 cases with no transition metal, which passed, and by 20 (24%) in 14 with one, which missed. Its 16 rates of abstraction are off threefold on average, which passed. Its 12 other rates are off twentyfold, and their changes between like cases by 106%, which missed. The worst are its only two of transition metals: Ti(NMe2)4 with NH3 is ten million times too slow, for no known reason, and Fe(CO)4 with H2, which changes spin, 20,000 times too fast. Its 20 activation energies are off by 7 kJ/mol (42%), which missed. In that order CCSD(T), which lacks that Ti case, is off by 6%, 16%, elevenfold, eightfold and 21%. Four more cases have no calculated rate. Nearly all the rates are of silanes and germanes, and none is of Mo, W, Ru, Rh or Ir, nor of an exchange between centres, a silylation, an addition to an oxo or a transfer of O.", "In 47 random cases with a rate, most of them small, a separate search from other random starts gave one over ten times higher in 1 (2%), by 300,000 times, and over ten times lower in 2.", "DFT refines only the potential's lowest saddle for a stage, unless that fails. "], "molecules": {"MoO2I2": {"spin": "singlet", "charges_e": ["Mo +0.75"], "dipole_D": 1.74, "symmetry_number": 2}, "CH3OH": {"spin": "singlet", "reacting_bonds": ["H–C 1.10 Å, order 0.99"], "dipole_D": 1.78, "symmetry_number": 1}, "Mo(OHCH2O)(OH)I2": {"spin": "triplet", "other_spins_over_it_kJ_mol": {"singlet, as one determinant that mixes spins (⟨S²⟩ is 1.00 in ωB97M-V), so the pure spin's gap can be twice this": {"ωB97M-V": 38.7, "PW6B95-D3(BJ)": 34.6, "PBE0-D3(BJ)": 38.1, "r²SCAN-D4": 42.7}}, "reacting_bonds": ["H–O 0.97 Å, order 0.93", "C–O 1.39 Å, order 0.96"], "charges_e": ["Mo +0.59", "C +0.08"], "dipole_D": 4.19, "symmetry_number": 1}}, "the_parted_bond_in_the_product": "H–C 4.40 Å, order 0.00", "reaction_enthalpy_at_298_K_kJ_mol": {"ωB97M-V": -12.0, "PW6B95-D3(BJ)": 14.6, "PBE0-D3(BJ)": 7.8, "r²SCAN-D4": 51.0, "CCSD(T)": 46.0, "range": "63.0 kJ/mol, 240% of their mean size", "signs": "differ"}, "of_which_zero_point_kJ_mol": 8.8, "reaction_entropy_at_298_K_J_mol_K": -156.5, "ωB97M-V_reaction_free_energy_at_1_bar_kJ_mol": {"100 °C": 46.9, "200 °C": 63.2, "300 °C": 79.2, "400 °C": 95.1}, "paths": [{"whole_spin": "singlet", "tries": 240, "path": "The lowest found, which DFT didn't confirm whole, so it has no rate. A lower one may exist.", "stages": [{"no_saddle_in_DFT": "The potential has one between the reactants' complex and the product. DFT converged one from it, but its descents didn't reach those minima.", "electronic_energy_of_the_potentials_saddle_over_the_free_reactants_kJ_mol": {"ωB97M-V": 240.1, "PW6B95-D3(BJ)": 238.9, "PBE0-D3(BJ)": 232.0, "r²SCAN-D4": 240.2, "range": "8.2 kJ/mol, 3% of their mean size", "signs": "agree"}}], "lowest_complexes_found": [{"what": "the reactants' complex", "enthalpy_over_the_free_reactants_at_298_K_kJ_mol": {"signs": "agree"}, "entropy_at_298_K_J_mol_K": -155.3, "parting": ["H–C 1.10 Å, order 0.97"], "forming": ["H–O 2.76 Å, order 0.00", "C–O 3.01 Å, order 0.00"], "other_bonds_between_the_two": ["Mo–O 2.30 Å, order 0.29"], "charge_on_the_first_reactants_atoms_e": -0.2}]}, {"whole_spin": "triplet", "tries": 288, "path": "None was found, which doesn't show that the reaction is slow."}], "run_times": ["search over shapes, conformers and spins, with the learned potential OrbMol-v2, 3 runs (5 to 11 atoms): 12 to 51 s each on 4 vCPUs (AMD EPYC).", "ωB97X-D3(BJ) relaxations and vibrations, and single points in four functionals, in PySCF (5 atoms): 438 s on 8 vCPUs (AMD EPYC).", "ωB97X-D3(BJ) relaxations and vibrations, and single points in four functionals, in PySCF (6 atoms): 31 s on 4 vCPUs (AMD EPYC).", "ωB97X-D3(BJ) relaxations and vibrations, and single points in four functionals, in PySCF (11 atoms): 3,597 s on 16 vCPUs (AMD EPYC).", "search for a reaction's path, with the learned potential OrbMol-v2, 4 runs (11 atoms): 224 to 712 s each on 16 vCPUs (AMD EPYC).", "ωB97X-D3(BJ) saddle search and vibrations, and single points in four functionals, in PySCF (11 atoms): 15,435 s on 8 vCPUs (Intel Xeon).", "ωB97X-D3(BJ) relaxation of a complex, its vibrations, and single points in four functionals, in PySCF (11 atoms): 1,456 s on 8 vCPUs (AMD EPYC).", "CCSD(T) in a triple-zeta basis, and MP2 in that and a quadruple-zeta one, in PySCF (5 atoms): 1,362 s on 8 vCPUs (AMD EPYC).", "CCSD(T) in a triple-zeta basis, and MP2 in that and a quadruple-zeta one, in PySCF (6 atoms): 21 s on 4 vCPUs (AMD EPYC).", "CCSD(T) in a triple-zeta basis, and MP2 in that and a quadruple-zeta one, in PySCF (11 atoms): 22,393 s on 32 vCPUs (AMD EPYC)."]}